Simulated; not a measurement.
{"material": "P2₁/c Ag₂SiS₃(001) on I-42m Zr₃GeO₈(101)", "family": "junctions of semiconductors and insulators", "design": {"substrate": "Zr3GeO8", "film": "Ag2SiS3", "fit": 1}, "method": "One abrupt interface between two stoichiometric slabs in vacuum, at 0 K, with the film strained to the substrate. Indices are on the axes of each space group's standard setting. Each crystal was relaxed beforehand in r²SCAN+rVV10 in VASP. The learned potential PET-MAD ranked its faces and endings, and with D3 chose the arrangement, and but for magnetic metals and some other magnets set the film's thinning and inner displacements and each slab's far face, which DFT holds as they are. r²SCAN+rVV10 in our DFT code (PAW, 480 eV, dipole correction) relaxed up to 6 Å on each side of the interface, and the same atoms of each slab alone, for up to three pairs of endings. The values are those of the pair with the highest work of separation less the cost of its two cuts, which is the potential's less what the bare slabs gain in DFT. Band edges are those of the unstrained bulk crystals in HSE06, plus any spin–orbit shift from r²SCAN in VASP, lined up by the atoms' potentials in each slab's middle, and followed to the interface along any field there.", "check_against_measurements": {"summary": "The valence offsets were compared with published measurements on 103 pairs, whatever face was measured, and the conduction offsets on 40, many of them derived from measured gaps. They were 0.91 and 0.93 eV off (root mean square). Half of the valence offsets were within 0.38 eV, but 19 missed by over 1 eV, and the worst by 3.9 eV. Sorted afterwards, those with a face that is said to be made neutral by a partly filled plane, or with a warning of a field, did no better than predicting no change, and those with a gap of over 6 eV were about 1.2 eV off. The work and the dipole are unchecked. About a fifth of the library was added after this comparison: most of its magnets, ordered alloys and semimetals, every crystal of over 24 atoms, and those with Pr, Nd or a noble gas.", "properties": {"valence offset": {"bar": "missed, with a mean error in a change of 0.92 eV, against a bar of 0.35 and 1.76 for predicting no change", "least_change_taken_as_resolved": "0.95 eV"}, "conduction offset": {"bar": "missed, with a mean error in a change of 0.70 eV, against a bar of 0.35 and 1.42 for predicting no change", "least_change_taken_as_resolved": "0.95 eV"}}}, "known_limit": "Our DFT code often warns that a k-mesh, which is shifted off Γ, lacks the crystal's symmetry. For 107 bulk crystals with that warning, the HSE06 gaps were within 0.1 eV of VASP's. Its effect on the slabs is untested.", "warnings": ["Nothing tests how far the two crystals would react in time, or whether this interface could be grown. Other faces, endings or oxygen contents can give very different values."], "caution": "Some of these results are doubtful; see the notes after them.", "substrate": {"formula": "Zr3GeO8", "space_group": "I-42m", "lattice_lengths_A": [5.009, 5.009, 10.454], "face": "(101)", "cells_in_the_ending": 1, "outer_planes_before_relaxing": "ZrO, O₂ at 0.8 Å, Ge at 1.4 Å, O₂ at 2.0 Å", "on_the_relaxed_bare_face": "each element's outermost atom lies at a depth of 0.0 Å for O, 0.6 Å for Zr and 1.2 Å for Ge", "hse06_gap_eV": 5.72, "r2scan_rvv10_gap_without_spin_orbit_coupling_eV": 4.58, "spin_orbit_coupling_included": true, "bare_ionisation_energy_eV": 7.28, "bare_electron_affinity_eV": 1.57}, "film": {"formula": "Ag2SiS3", "space_group": "P2_1/c", "lattice_lengths_A": [6.587, 6.612, 13.043], "face": "(001)", "cells_in_the_ending": 1, "outer_planes_before_relaxing": "Ag, S₂ at 1.2 Å, Ag at 1.7 Å, Si₂S at 2.8 Å (the cut goes through a plane of Ag₂, and leaves it partly filled, with Ag)", "on_the_relaxed_bare_face": "each element's outermost atom lies at a depth of 0.0 Å for Ag, 0.2 Å for S and 2.0 Å for Si", "note": "The lattice lengths are the unstrained crystal's, and the bare levels the strained film's.", "hse06_gap_eV": 2.51, "r2scan_rvv10_gap_without_spin_orbit_coupling_eV": 1.82, "spin_orbit_coupling_included": true, "bare_ionisation_energy_eV": 6.08, "bare_electron_affinity_eV": 3.57}, "fit": "2 cells of Ag₂SiS₃(001) on 3 of Zr₃GeO₈(101), with [100] along [11-1], in 87.1 Å² and 240 atoms; the film is strained by +4.5% and −4.3% in the plane and −0.1% along its normal", "values": {"valence_offset_eV": 2.02, "conduction_offset_eV": -1.19, "work_of_separation_J_per_m2": 0.96, "shortest_distance_across_A": 2.26, "interface_dipole_eV": 0.82, "alignment": "straddling (type I), with the lower conduction edge in Ag₂SiS₃ and the higher valence edge in Ag₂SiS₃"}, "standard_errors": {"work_of_separation_J_per_m2": 0.04, "valence_offset_eV": 0.16, "conduction_offset_eV": 0.16, "interface_dipole_eV": 0.1}, "definitions": {"valence_offset_eV": "The film's valence edge less the substrate's.", "conduction_offset_eV": "The film's conduction edge less the substrate's.", "work_of_separation_J_per_m2": "The energy to part the interface into two relaxed slabs, with the film still strained.", "shortest_distance_across_A": "The shortest distance between an atom of the substrate and one of the film.", "interface_dipole_eV": "How far joining raises the film's levels against the substrate's, from where a common vacuum level puts them.", "standard_errors": "Rough allowances for tied endings, a field in a slab, charge in r²SCAN's bands or a semimetal's gap on the k-mesh. They aren't statistical, and leave out the method's own error."}, "search": ["the learned potential PET-MAD, with D3's dispersion, relaxed 96 placings of 6 pairs of endings, and has a work of separation of 0.98 J/m² for this one", "Zr₃GeO₈ ends, before relaxing and in one cell of its face, in ZrO, O₂ at 0.8 Å, Ge at 1.4 Å, O₂ at 2.0 Å", "Ag₂SiS₃ ends, before relaxing and in one cell of its face, in Ag, S₂ at 1.2 Å, Ag at 1.7 Å, Si₂S at 2.8 Å (the cut goes through a plane of Ag₂, and leaves it partly filled, with Ag)"], "other_endings": ["in the same DFT with Ag₂SiS₃ ending in Ag, S₂ at 1.1 Å, Ag at 1.6 Å, Si₂S at 2.8 Å (the cut goes through a plane of Ag₂, and leaves it partly filled, with Ag), which ranks 0.04 J/m² behind: valence offset +1.70 eV, conduction offset −1.51 eV, dipole +0.62 eV and work of separation 0.89 J/m², with a bare ionisation energy of 6.20 eV for Ag₂SiS₃ and Ag–O nearest across (its joined cell's furthest atom, of Ag, moved 3.18 Å; less sure, for a rearranged joined cell)", "in the same DFT with Zr₃GeO₈ ending in ZrO, O at 0.3 Å, ZrO at 1.2 Å, O₂ at 1.8 Å, which ranks 0.19 J/m² behind: valence offset +1.63 eV, conduction offset −1.58 eV, dipole +0.27 eV and work of separation 0.78 J/m², with a bare ionisation energy of 7.44 eV for Zr₃GeO₈ and Ag–O nearest across (its joined cell's furthest atom, of Ag, moved 1.19 Å)", "another pair of endings ties with the first, in this ranking or in the potential's alone, so its values could have come first"], "bonding": "shortest distance across 2.26 Å (Ag–O, the film's atom first); contacts within 1.17 times their covalent radii and 0.7 Å of both atoms' shortest: Ag–O 5.7 per nm² at 2.26–2.42 Å, S–Zr 4.6 per nm² at 2.65–2.99 Å", "structure": {"cell_A": [[-2.504, 5.796, 0.0], [-12.522, -5.796, 0.0], [0.0, 0.0, 53.76]], "symbols": "O Zr O O Zr O O Ge O O Zr O O Zr O O Zr O O Ge O O Zr O O Zr O O Zr O O Ge O O Zr O O Zr O O Zr O O Ge O O Zr O O Zr O O Zr O O Ge O O Zr O O Zr O O Zr O O Ge O O Zr O O Zr O O Zr O O Ge O O Zr O O Zr O O Zr O O Ge O O Zr O O Zr O O Zr O O Ge O O Zr O O Zr O O Zr O O Ge O O Zr O O Zr O O Zr O O Ge O O Zr O O Zr O O Zr O O Ge O O Zr O Ag S S Ag S Si Si S Ag S S Ag Ag S S Ag S Si Si S Ag S S Ag Ag S S Ag S Si Si S Ag S S Ag Ag S S Ag S Si Si S Ag S S Ag Ag S S Ag S Si Si S Ag S S Ag Ag S S Ag S Si Si S Ag S S Ag Ag S S Ag S Si Si S Ag S S Ag Ag S S Ag S Si Si S Ag S S Ag", "substrate_atoms": 144, "positions_from_the_learned_potential_A": [[-8.55, 1.52, 6.6], [-4.72, 3.01, 7.26], [-4.06, 4.84, 6.93], [-3.82, -1.39, 7.93], [-7.56, 0.46, 7.96], [-5.94, 1.76, 8.43], [-8.58, 2.84, 8.89], [-4.91, -1.66, 9.29], [-1.03, -0.43, 9.84], [-8.49, 0.38, 9.85], [-5.02, 1.65, 10.37], [-6.4, 3.61, 10.62], [-4.05, 3.16, 11.39], [-2.49, -0.69, 11.52], [-6.53, 1.23, 11.67], [-8.95, 0.77, 12.4], [-7.51, 2.74, 12.64], [-5.99, 4.03, 13.11], [-3.57, 4.87, 13.21], [-5.01, 0.39, 13.77], [-6.08, 1.69, 14.33], [-8.5, 2.54, 14.42], [-5.01, 3.82, 14.9], [-8.95, 0.0, 15.14], [-1.52, -0.46, 15.85], [-7.51, 1.47, 16.02], [-6.53, 3.39, 16.2], [-3.94, 2.93, 16.91], [-5.01, -0.89, 17.15], [-8.5, 0.39, 17.63], [-6.08, 1.24, 17.72], [-5.01, 2.55, 18.28], [-6.08, 3.85, 18.86], [-3.49, 4.73, 18.96], [-7.55, 0.24, 19.42], [-8.87, 2.14, 19.57], [-6.51, 1.72, 20.45], [-5.04, -2.16, 20.53], [-4.0, -0.29, 20.73], [-3.89, 5.07, 21.51], [-5.06, 1.12, 21.75], [-8.6, 2.52, 22.04], [-6.26, 3.53, 22.45], [-4.92, 4.65, 22.9], [-8.32, 0.38, 23.48], [-5.83, 1.24, 23.59], [-7.51, 2.34, 23.74], [-3.87, 3.96, 24.13], [-3.54, 1.52, 6.6], [-12.23, -2.79, 7.26], [-11.57, -0.95, 6.93], [-13.84, -1.39, 7.93], [-2.55, 0.46, 7.96], [-0.93, 1.76, 8.43], [-3.57, 2.84, 8.89], [-2.4, 4.14, 9.29], [-11.04, -0.43, 9.84], [-3.48, 0.38, 9.85], [-12.53, -4.15, 10.37], [-13.91, -2.19, 10.62], [-11.56, -2.63, 11.39], [-12.51, -0.69, 11.52], [-1.52, 1.23, 11.67], [-3.94, 0.77, 12.4], [-2.5, 2.74, 12.64], [-13.51, -1.77, 13.11], [-11.09, -0.92, 13.21], [-12.52, -5.41, 13.77], [-1.07, 1.69, 14.33], [-3.49, 2.54, 14.42], [-12.52, -1.97, 14.9], [-3.94, 0.0, 15.14], [-11.54, -0.46, 15.85], [-2.5, 1.47, 16.02], [-1.52, 3.39, 16.2], [-11.45, -2.86, 16.91], [-2.5, 4.91, 17.15], [-3.49, 0.39, 17.63], [-1.07, 1.24, 17.72], [-12.52, -3.25, 18.28], [-13.58, -1.94, 18.85], [-10.99, -1.05, 18.99], [-2.53, 0.22, 19.41], [-3.87, 2.14, 19.57], [-1.49, 1.71, 20.43], [-2.52, 3.62, 20.51], [-14.0, -0.28, 20.7], [-11.4, -0.73, 21.58], [-12.52, -4.64, 21.71], [-3.59, 2.49, 22.0], [-13.83, -2.26, 22.42], [-12.51, -1.15, 22.91], [-3.34, 0.29, 23.38], [-0.86, 1.26, 23.55], [-2.59, 2.24, 23.7], [-11.61, -1.94, 24.21], [-11.06, -4.27, 6.6], [-7.22, -2.79, 7.26], [-6.57, -0.95, 6.93], [-8.83, -1.39, 7.93], [-12.57, 0.46, 7.96], [-10.95, 1.76, 8.43], [-11.09, -2.95, 8.89], [-9.92, -1.66, 9.29], [-6.04, -0.43, 9.84], [-13.5, 0.38, 9.85], [-10.03, 1.65, 10.37], [-8.9, -2.19, 10.62], [-6.55, -2.63, 11.39], [-7.5, -0.69, 11.52], [-11.54, 1.23, 11.67], [-11.45, -5.03, 12.4], [-10.02, -3.05, 12.64], [-8.5, -1.77, 13.11], [-6.08, -0.92, 13.21], [-10.02, 0.39, 13.77], [-11.09, 1.69, 14.33], [-11.0, -3.26, 14.42], [-7.51, -1.97, 14.9], [-13.96, 0.0, 15.14], [-6.53, -0.46, 15.85], [-10.02, -4.33, 16.02], [-9.03, -2.4, 16.2], [-6.44, -2.86, 16.91], [-10.02, -0.89, 17.15], [-13.51, 0.39, 17.63], [-11.09, 1.24, 17.72], [-7.51, -3.25, 18.28], [-8.57, -1.95, 18.87], [-6.0, -1.06, 18.98], [-12.53, 0.24, 19.4], [-11.39, -3.64, 19.6], [-8.99, -4.07, 20.49], [-10.01, -2.15, 20.56], [-9.0, -0.26, 20.77], [-6.42, -0.72, 21.58], [-10.06, 1.14, 21.81], [-11.06, -3.27, 22.05], [-8.8, -2.22, 22.55], [-7.44, -1.12, 23.01], [-13.4, 0.33, 23.32], [-10.92, 1.24, 23.65], [-10.13, -3.5, 23.8], [-6.37, -1.82, 24.21], [-3.3, -1.21, 47.16], [-11.85, -3.42, 47.02], [-3.48, 4.0, 46.89], [-0.87, 0.61, 46.2], [-12.4, -0.53, 45.25], [-11.47, -2.47, 45.18], [-4.08, 3.09, 45.1], [-3.16, 1.14, 44.92], [-14.38, -0.11, 43.7], [-12.07, -3.44, 43.42], [-3.83, 4.21, 43.34], [-1.7, 3.12, 42.28], [-9.89, -4.02, 42.12], [-13.0, -0.59, 41.12], [-2.79, 1.06, 41.07], [-4.35, 2.95, 40.56], [-12.3, -3.8, 39.61], [-13.99, 0.01, 39.38], [-1.66, 0.94, 39.31], [-3.35, 4.75, 39.07], [-11.3, -2.01, 38.11], [-12.86, -0.11, 37.62], [-2.65, 1.54, 37.56], [-3.25, -0.84, 36.56], [-13.95, -2.17, 36.41], [-11.82, -3.26, 35.35], [-3.57, 4.43, 35.29], [-1.29, 1.08, 34.82], [-12.52, -0.17, 33.84], [-11.6, -2.11, 33.61], [-4.23, 3.48, 33.55], [-3.31, 1.54, 33.32], [-12.04, -5.5, 32.34], [-12.27, -3.06, 31.87], [-4.01, 4.63, 31.81], [-1.88, 3.55, 30.76], [-10.08, -3.59, 30.6], [-13.3, -0.05, 29.66], [-3.04, 1.51, 29.64], [-4.67, 3.13, 28.53], [-12.73, -3.22, 28.07], [-11.73, -5.12, 27.93], [-2.02, 1.36, 27.83], [-3.5, 5.26, 27.58], [-11.78, -1.48, 26.53], [-12.94, 0.71, 26.29], [-3.26, 1.85, 26.25], [-2.61, 5.58, 25.15], [-9.56, -4.1, 47.16], [-5.59, -0.52, 47.02], [-9.74, 1.11, 46.89], [-7.13, -2.29, 46.2], [-6.14, 2.37, 45.25], [-5.2, 0.43, 45.18], [-10.34, 0.19, 45.1], [-9.42, -1.75, 44.92], [-8.12, 2.79, 43.7], [-5.81, -0.54, 43.42], [-10.09, 1.32, 43.34], [-7.96, 0.23, 42.28], [-3.63, -1.12, 42.12], [-6.74, 2.3, 41.12], [-9.05, -1.84, 41.07], [-10.61, 0.05, 40.56], [-6.04, -0.9, 39.61], [-7.73, 2.91, 39.38], [-7.93, -1.96, 39.31], [-9.61, 1.85, 39.07], [-5.04, 0.89, 38.11], [-6.6, 2.79, 37.62], [-8.91, -1.36, 37.56], [-9.51, -3.74, 36.56], [-7.69, 0.73, 36.41], [-5.56, -0.36, 35.35], [-9.83, 1.53, 35.29], [-7.55, -1.82, 34.82], [-6.26, 2.73, 33.84], [-5.34, 0.79, 33.61], [-10.49, 0.58, 33.55], [-9.57, -1.36, 33.32], [-5.78, -2.61, 32.34], [-6.0, -0.16, 31.87], [-10.28, 1.74, 31.81], [-8.14, 0.65, 30.76], [-3.82, -0.69, 30.6], [-6.94, 2.8, 29.6], [-9.05, -1.52, 29.49], [-10.93, -0.02, 29.06], [-6.32, -0.66, 27.64], [-7.85, 3.19, 27.76], [-8.11, -1.88, 27.64], [-9.67, 1.95, 27.65], [-5.04, -0.04, 25.42], [-6.54, 2.9, 26.18], [-9.29, -1.76, 25.92], [-9.84, 0.67, 25.53]], "relaxed_positions_A": [[-8.55, 1.52, 6.6], [-4.72, 3.01, 7.26], [-4.06, 4.84, 6.93], [-3.82, -1.39, 7.93], [-7.56, 0.46, 7.96], [-5.94, 1.76, 8.43], [-8.58, 2.84, 8.89], [-4.91, -1.66, 9.29], [-1.03, -0.43, 9.84], [-8.49, 0.38, 9.85], [-5.02, 1.65, 10.37], [-6.4, 3.61, 10.62], [-4.05, 3.16, 11.39], [-2.49, -0.69, 11.52], [-6.53, 1.23, 11.67], [-8.95, 0.77, 12.4], [-7.51, 2.74, 12.64], [-5.99, 4.03, 13.11], [-3.57, 4.87, 13.21], [-5.01, 0.39, 13.77], [-6.08, 1.69, 14.33], [-8.5, 2.54, 14.42], [-5.01, 3.82, 14.9], [-8.95, 0.0, 15.14], [-1.52, -0.46, 15.85], [-7.51, 1.47, 16.02], [-6.53, 3.39, 16.2], [-3.94, 2.93, 16.91], [-5.01, -0.89, 17.15], [-8.5, 0.39, 17.63], [-6.08, 1.24, 17.72], [-5.01, 2.55, 18.28], [-6.09, 3.84, 18.84], [-3.5, 4.73, 18.95], [-7.54, 0.24, 19.43], [-8.87, 2.15, 19.56], [-6.5, 1.72, 20.44], [-5.05, -2.16, 20.53], [-4.02, -0.29, 20.71], [-3.92, 5.07, 21.49], [-5.07, 1.12, 21.76], [-8.61, 2.53, 22.03], [-6.27, 3.53, 22.44], [-4.94, 4.66, 22.89], [-8.35, 0.39, 23.47], [-5.85, 1.24, 23.58], [-7.53, 2.35, 23.75], [-3.89, 3.96, 24.11], [-3.54, 1.52, 6.6], [-12.23, -2.79, 7.26], [-11.57, -0.95, 6.93], [-13.84, -1.39, 7.93], [-2.55, 0.46, 7.96], [-0.93, 1.76, 8.43], [-3.57, 2.84, 8.89], [-2.4, 4.14, 9.29], [-11.04, -0.43, 9.84], [-3.48, 0.38, 9.85], [-12.53, -4.15, 10.37], [-13.91, -2.19, 10.62], [-11.56, -2.63, 11.39], [-12.51, -0.69, 11.52], [-1.52, 1.23, 11.67], [-3.94, 0.77, 12.4], [-2.5, 2.74, 12.64], [-13.51, -1.77, 13.11], [-11.09, -0.92, 13.21], [-12.52, -5.41, 13.77], [-1.07, 1.69, 14.33], [-3.49, 2.54, 14.42], [-12.52, -1.97, 14.9], [-3.94, 0.0, 15.14], [-11.54, -0.46, 15.85], [-2.5, 1.47, 16.02], [-1.52, 3.39, 16.2], [-11.45, -2.86, 16.91], [-2.5, 4.91, 17.15], [-3.49, 0.39, 17.63], [-1.07, 1.24, 17.72], [-12.52, -3.25, 18.28], [-13.59, -1.95, 18.84], [-11.0, -1.05, 18.97], [-2.52, 0.22, 19.42], [-3.86, 2.14, 19.56], [-1.48, 1.71, 20.43], [-2.52, 3.62, 20.51], [-14.02, -0.27, 20.69], [-11.43, -0.72, 21.54], [-12.53, -4.64, 21.72], [-3.6, 2.5, 22.0], [-13.83, -2.25, 22.41], [-12.52, -1.13, 22.9], [-3.36, 0.3, 23.36], [-0.87, 1.25, 23.54], [-2.6, 2.23, 23.71], [-11.61, -1.91, 24.18], [-11.06, -4.27, 6.6], [-7.22, -2.79, 7.26], [-6.57, -0.95, 6.93], [-8.83, -1.39, 7.93], [-12.57, 0.46, 7.96], [-10.95, 1.76, 8.43], [-11.09, -2.95, 8.89], [-9.92, -1.66, 9.29], [-6.04, -0.43, 9.84], [-13.5, 0.38, 9.85], [-10.03, 1.65, 10.37], [-8.9, -2.19, 10.62], [-6.55, -2.63, 11.39], [-7.5, -0.69, 11.52], [-11.54, 1.23, 11.67], [-11.45, -5.03, 12.4], [-10.02, -3.05, 12.64], [-8.5, -1.77, 13.11], [-6.08, -0.92, 13.21], [-10.02, 0.39, 13.77], [-11.09, 1.69, 14.33], [-11.0, -3.26, 14.42], [-7.51, -1.97, 14.9], [-13.96, 0.0, 15.14], [-6.53, -0.46, 15.85], [-10.02, -4.33, 16.02], [-9.03, -2.4, 16.2], [-6.44, -2.86, 16.91], [-10.02, -0.89, 17.15], [-13.51, 0.39, 17.63], [-11.09, 1.24, 17.72], [-7.51, -3.25, 18.28], [-8.58, -1.95, 18.86], [-6.01, -1.06, 18.96], [-12.52, 0.24, 19.41], [-11.39, -3.64, 19.59], [-8.98, -4.06, 20.47], [-10.02, -2.14, 20.56], [-9.02, -0.25, 20.75], [-6.45, -0.72, 21.56], [-10.06, 1.15, 21.81], [-11.07, -3.25, 22.04], [-8.82, -2.2, 22.53], [-7.46, -1.1, 23.01], [-13.41, 0.35, 23.3], [-10.93, 1.25, 23.63], [-10.13, -3.48, 23.8], [-6.38, -1.8, 24.19], [-3.37, -1.22, 47.15], [-11.91, -3.43, 47.01], [-3.54, 3.99, 46.88], [-0.94, 0.59, 46.19], [-12.47, -0.54, 45.24], [-11.53, -2.49, 45.18], [-4.14, 3.08, 45.09], [-3.22, 1.13, 44.91], [-14.45, -0.12, 43.69], [-12.14, -3.45, 43.41], [-3.9, 4.2, 43.33], [-1.76, 3.11, 42.27], [-9.96, -4.03, 42.11], [-13.07, -0.61, 41.11], [-2.85, 1.05, 41.06], [-4.41, 2.93, 40.55], [-12.36, -3.81, 39.6], [-14.05, -0.0, 39.37], [-1.73, 0.92, 39.3], [-3.42, 4.73, 39.06], [-11.36, -2.02, 38.1], [-12.92, -0.13, 37.61], [-2.71, 1.53, 37.55], [-3.32, -0.85, 36.55], [-14.02, -2.18, 36.4], [-11.89, -3.28, 35.34], [-3.63, 4.42, 35.28], [-1.36, 1.07, 34.81], [-12.59, -0.18, 33.83], [-11.67, -2.12, 33.6], [-4.3, 3.47, 33.54], [-3.37, 1.52, 33.31], [-12.11, -5.52, 32.33], [-12.33, -3.07, 31.86], [-4.08, 4.62, 31.8], [-1.95, 3.54, 30.75], [-10.14, -3.6, 30.59], [-13.31, -0.1, 29.65], [-3.05, 1.46, 29.65], [-4.58, 3.35, 28.98], [-12.75, -3.25, 28.09], [-11.75, -5.16, 27.94], [-2.05, 1.35, 27.82], [-3.55, 5.23, 27.59], [-11.82, -1.5, 26.55], [-12.98, 0.69, 26.28], [-3.29, 1.86, 26.24], [-2.58, 5.5, 25.14], [-9.63, -4.12, 47.15], [-5.65, -0.54, 47.01], [-9.81, 1.09, 46.88], [-7.2, -2.3, 46.19], [-6.21, 2.36, 45.24], [-5.27, 0.41, 45.18], [-10.4, 0.18, 45.09], [-9.49, -1.77, 44.91], [-8.19, 2.78, 43.69], [-5.88, -0.55, 43.41], [-10.16, 1.3, 43.33], [-8.02, 0.21, 42.27], [-3.7, -1.13, 42.11], [-6.8, 2.29, 41.11], [-9.11, -1.85, 41.06], [-10.67, 0.03, 40.55], [-6.1, -0.91, 39.6], [-7.79, 2.89, 39.37], [-7.99, -1.97, 39.3], [-9.68, 1.83, 39.06], [-5.1, 0.88, 38.1], [-6.66, 2.77, 37.61], [-8.97, -1.37, 37.55], [-9.58, -3.75, 36.55], [-7.75, 0.71, 36.4], [-5.63, -0.38, 35.34], [-9.9, 1.52, 35.28], [-7.62, -1.83, 34.81], [-6.33, 2.72, 33.83], [-5.41, 0.78, 33.6], [-10.56, 0.57, 33.54], [-9.63, -1.37, 33.31], [-5.85, -2.62, 32.33], [-6.07, -0.17, 31.86], [-10.34, 1.72, 31.8], [-8.21, 0.64, 30.75], [-3.88, -0.71, 30.59], [-6.97, 2.76, 29.58], [-9.11, -1.57, 29.48], [-10.88, 0.16, 29.17], [-6.37, -0.67, 27.66], [-7.85, 3.2, 27.73], [-8.15, -1.9, 27.64], [-9.68, 1.94, 27.62], [-5.05, -0.0, 25.47], [-6.54, 2.96, 26.15], [-9.33, -1.78, 25.92], [-9.88, 0.63, 25.53]], "largest_force_eV_per_A": 0.049}, "notes_on_the_results": {"warnings": ["Ag₂SiS₃'s bare levels, and so the dipole, are those of its partly filled plane, and may be far from a real surface's. So may the line-up, where the crystals hardly bond.", "The joined cell has rearranged, moving an atom of Ag in Ag₂SiS₃ by 2.1 Å, and another search could end elsewhere."]}, "run_times": ["structure search with the learned potential PET-MAD and D3 (240 atoms): 1,126 s on 16 vCPUs (Intel Xeon).", "r²SCAN+rVV10 potentials and edges of a bulk crystal in our DFT code, 2 runs (12 to 24 atoms): 9 to 13 s each on 16 vCPUs (AMD EPYC, Intel Xeon).", "HSE06 band edges of a bulk crystal in our DFT code (12 atoms): 13 s on 16 vCPUs (AMD EPYC).", "HSE06 band edges of a bulk crystal in our DFT code (24 atoms): 30 s on 60 vCPUs (AMD EPYC).", "r²SCAN+rVV10 relaxation of a slab in our DFT code, 7 runs (96 to 240 atoms): 125 to 2,124 s each on 16 vCPUs (AMD EPYC, Intel Xeon).", "r²SCAN+rVV10 single point of a slab in our DFT code, 7 runs (96 to 240 atoms): 50 to 636 s each on 16 vCPUs (AMD EPYC, Intel Xeon)."]}